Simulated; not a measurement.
{"property": "segregation of a dopant, solute or vacancy to a planar fault", "host": "InN", "host_structure": "wurtzite", "fault": "I1 stacking fault on (0 0 0 1)", "guest": "Si on a site of N, at a charge of −1", "series": ["Guests on sites of N at the I1 stacking fault on (0 0 0 1) in wurtzite InN"], "definition": "A segregation energy is that of the cell with the guest at a site, less that with it at the reference, 12.5 Å from the fault's middle. A negative one means that the fault binds the guest. The cell has a uniform background of opposite charge, and no free carriers. The record is for this charge alone, which needn't be the stable one. The fault is polar: in r²SCAN an electron's potential energy steps by −0.099 eV across it, as the height rises towards the cation face. So a negative guest lies 0.099 eV higher anywhere below the fault, until free carriers screen the step. Its energies are shifted to count from the crystal on the other side, with the repeated cell's own field taken out. Every method takes r²SCAN's step, so they agree more than they otherwise would.", "method": "r²SCAN, with plane waves and PAW, in a fixed periodic cell of 216 sites, in which the faults lie 26 Å apart and the guest 12.3 Å from its images. The learned potential PET-MAD, which knows no charge, relaxed 24 starts, with the guest or its neighbours pushed off each site. r²SCAN relaxed every atom, from each ideal site, shaken and without symmetry. The plane waves faded out smoothly about a cutoff of 510 eV, with Gaussian smearing of 0.01 eV, and energies are taken to zero width. The k-mesh was 2×2×1, shifted off Γ. The DFT code's search for lower electronic states ran on each final structure, and included magnetic ones. HSE06 and PBEsol repeated the main sites as single points on r²SCAN's structures, at 480 and 480 eV. The structures were scaled by 0.998 for PBEsol, which brings the pure host to that functional's own volume. There is no spin–orbit coupling, and no vibration or temperature. Neighbours are listed out to 2.64 Å, or to 1.22 times the nearest one's distance if that is more.", "known_errors": "No segregation energy has been checked against a measurement. Wider or longer cells moved ten guests' energies by 0.003 eV (3%) on average, and at most by 0.019. A search with about three times the starts, and harder shakes, changed one of 32 cases drawn at random by over 0.01 eV: an interstitial H, by 0.08. None of those guests had a lone pair.", "segregation_energy_on_the_site_nearest_the_fault's_middle_eV": {"r2SCAN": -0.086, "HSE06": -0.097, "PBEsol": -0.071}, "agreement": "The methods agree on the sign. They span 0.026, or 31% of their mean size.", "sites": [{"height_ang": 1.09, "segregation_energy_eV": {"r2SCAN": -0.086, "HSE06": -0.097, "PBEsol": -0.071}, "r2SCAN": {"without_the_guest": {"stacking": "cubic", "neighbours_ang": "3 In at 2.164, 1 In at 2.176", "bader_charge_e": -1.54}, "neighbours_ang": "3 In at 2.430, 1 In at 2.441", "move_off_the_site_ang": 0.03, "bader_charge_e": -0.58, "gap_on_a_mesh_that_misses_the_band_edges_eV": 0.53}}, {"height_ang": -1.78, "segregation_energy_eV": {"r2SCAN": -0.009, "HSE06": -0.012, "PBEsol": 0.001}, "r2SCAN": {"without_the_guest": {"stacking": "hexagonal", "neighbours_ang": "3 In at 2.163, 1 In at 2.169", "bader_charge_e": -1.54}, "neighbours_ang": "3 In at 2.428, 1 In at 2.448", "move_off_the_site_ang": 0.02, "bader_charge_e": -0.57, "gap_on_a_mesh_that_misses_the_band_edges_eV": 0.48}}, {"height_ang": 3.95, "segregation_energy_eV": {"r2SCAN": -0.001}, "r2SCAN": {"without_the_guest": {"stacking": "hexagonal", "neighbours_ang": "3 In at 2.162, 1 In at 2.170", "bader_charge_e": -1.55}, "neighbours_ang": "3 In at 2.427, 1 In at 2.439", "move_off_the_site_ang": 0.01, "bader_charge_e": -0.6, "gap_on_a_mesh_that_misses_the_band_edges_eV": 0.53}}, {"height_ang": -4.65, "segregation_energy_eV": {"r2SCAN": 0.099}, "r2SCAN": {"without_the_guest": {"stacking": "hexagonal", "neighbours_ang": "3 In at 2.162, 1 In at 2.170", "bader_charge_e": -1.55}, "neighbours_ang": "3 In at 2.427, 1 In at 2.443", "move_off_the_site_ang": 0.02, "bader_charge_e": -0.6, "gap_on_a_mesh_that_misses_the_band_edges_eV": 0.44}}, {"height_ang": -10.37, "segregation_energy_eV": {"r2SCAN": 0.098}, "r2SCAN": {"without_the_guest": {"stacking": "hexagonal", "neighbours_ang": "3 In at 2.162, 1 In at 2.170", "bader_charge_e": -1.55}, "neighbours_ang": "3 In at 2.427, 1 In at 2.443", "move_off_the_site_ang": 0.01, "bader_charge_e": -0.6, "gap_on_a_mesh_that_misses_the_band_edges_eV": 0.45}}, {"height_ang": 12.54, "role": "the reference", "stands_at_eV": 0.0, "r2SCAN": {"without_the_guest": {"stacking": "hexagonal", "neighbours_ang": "3 In at 2.162, 1 In at 2.170", "bader_charge_e": -1.55}, "neighbours_ang": "3 In at 2.427, 1 In at 2.442", "move_off_the_site_ang": 0.01, "bader_charge_e": -0.6, "gap_on_a_mesh_that_misses_the_band_edges_eV": 0.47}}], "clean_fault_r2SCAN": {"energy_mJ_per_m2": 40.8, "expansion_along_the_normal_ang": 0.02, "volume_for_each_site_ang3": 15.6}, "perfect_crystal_r2SCAN": {"space_group": "P6_3mc (186)", "unstrained_cell_to_which_the_indices_refer": {"a_ang": 3.548, "b_ang": 3.548, "c_ang": 5.722, "alpha": 90.0, "beta": 90.0, "gamma": 120.0}, "bulk_modulus_at_fixed_shape_and_sites_GPa": 140, "unstrained_gap_eV": 0.08}, "structures_r2SCAN": {"about": "The atoms are those nearest the guest, in Å from it, with z along the fault's normal.", "cell_ang": [[10.643, -6.145, 0.0], [0.0, 12.289, 0.0], [-1.774, 1.024, 25.769]], "at_a_height_of_1.09_ang": ["Si 0.000 0.000 0.000", "In 1.983 1.145 0.808", "In -0.005 -2.291 0.810", "In -1.987 1.142 0.809", "In -0.004 0.000 -2.441", "In 0.000 0.000 3.497", "N 1.831 -1.059 -2.951", "N -0.003 2.118 -2.953", "N -1.838 -1.060 -2.952", "N 1.820 -3.173 0.035", "N -1.838 3.164 0.034", "N 1.836 3.167 0.034", "N 3.661 0.007 0.034", "N 1.832 1.059 2.992", "N -1.827 -3.176 0.035", "N -1.834 1.058 2.991", "N -3.664 0.007 0.034", "N -0.001 -2.117 2.993"], "at_the_reference": ["Si 0.000 0.000 0.000", "In 1.981 1.144 0.809", "In -1.985 1.141 0.808", "In -0.004 -2.289 0.810", "In -0.002 0.001 -2.442", "In -0.001 0.000 3.490", "N 1.827 1.056 -2.974", "N -0.002 -2.112 -2.973", "N -1.832 1.056 -2.974", "N 1.810 -3.176 0.020", "N -1.846 3.156 0.019", "N 1.844 3.160 0.019", "N 3.659 0.018 0.020", "N -1.835 1.057 2.986", "N 1.832 1.058 2.988", "N -1.816 -3.179 0.019", "N -0.002 -2.118 2.988", "N -3.662 0.018 0.019"]}, "run_times": ["r²SCAN relaxation of the perfect crystal, in the DFT code (4 atoms): 14 s on 8 vCPUs (AMD EPYC).", "r²SCAN relaxation of a fault, with single points of it and of the perfect crystal, in the DFT code, 2 runs (18 to 34 atoms): 140 to 239 s each on 16 vCPUs (AMD EPYC, Intel Xeon).", "a search of a guest's sites and forms on the learned potential PET-MAD (216 atoms): 145 s on 16 vCPUs (AMD EPYC).", "r²SCAN runs of the wide cell without a guest, in the DFT code, 2 runs (216 atoms): 41 to 761 s each on 16 vCPUs (Intel Xeon).", "r²SCAN relaxation and single point of a guest at one site, in the DFT code, 6 runs (216 atoms): 797 to 2,171 s each on 16 vCPUs (AMD EPYC, Intel Xeon).", "HSE06 single points on r²SCAN's structures, in the DFT code (216 atoms): 87 s on one H100.", "PBEsol search for the perfect crystal's volume, in the DFT code (4 atoms): 5 s on 8 vCPUs (AMD EPYC).", "PBEsol single points on r²SCAN's structures, in the DFT code, 3 runs (216 atoms): 461 to 856 s each on 16 vCPUs (AMD EPYC 9755, Intel Xeon)."]}